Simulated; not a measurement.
{"property": "segregation of a dopant, solute or vacancy to a planar fault", "host": "AlN", "host_structure": "wurtzite", "fault": "prismatic stacking fault on (1 1 -2 0), with a shift of 1/2[1 -1 0 1]", "guest": "interstitial H, at a charge of +1", "series": ["Interstitials at the prismatic stacking fault on (1 1 -2 0), with a shift of 1/2[1 -1 0 1] in wurtzite AlN"], "definition": "A segregation energy is that of the cell with the guest at a site, less that with it at the reference, 10.2 Å from the fault's middle. A negative one means that the fault binds the guest. The cell has a uniform background of opposite charge, and no free carriers. The record is for this charge alone, which needn't be the stable one.", "method": "r²SCAN, with plane waves and PAW, in a fixed periodic cell of 240 sites, in which the faults lie 23 Å apart and the guest 10.0 Å from its images. The learned potential PET-MAD, which knows no charge, relaxed 51 starts, in the empty spheres and bonds near the fault and far from it. r²SCAN relaxed every atom from 36 starts, among them the potential's lowest forms, shaken and without symmetry. The plane waves faded out smoothly about a cutoff of 510 eV, with Gaussian smearing of 0.01 eV, and energies are taken to zero width. The k-mesh was 2×2×1, shifted off Γ. The DFT code's search for lower electronic states ran on each final structure, and included magnetic ones. HSE06 and PBEsol repeated the main sites as single points on r²SCAN's structures, at 480 and 480 eV. The structures were scaled by 1.002 for PBEsol, which brings the pure host to that functional's own volume. There is no spin–orbit coupling, and no vibration or temperature. Neighbours are listed out to 2.30 Å, or to 1.22 times the nearest one's distance if that is more.", "known_errors": "No segregation energy has been checked against a measurement. Wider or longer cells moved ten guests' energies by 0.003 eV (3%) on average, and at most by 0.019. A search with about three times the starts, and harder shakes, changed one of 32 cases drawn at random by over 0.01 eV: an interstitial H, by 0.08. None of those guests had a lone pair.", "segregation_energy_on_the_lowest_site_found_in_the_fault's_own_layers_eV": {"r2SCAN": -0.764, "HSE06": -0.743, "PBEsol": -0.777}, "agreement": "The methods agree on the sign. They span 0.034, or 4% of their mean size.", "sites": [{"height_ang": 0.45, "segregation_energy_eV": {"r2SCAN": -0.764, "HSE06": -0.743, "PBEsol": -0.777}, "r2SCAN": {"neighbours_ang": "1 N at 1.031, 1 Al at 2.204, 1 Al at 2.216, 1 Al at 2.277", "bader_charge_e": 0.33, "gap_on_a_mesh_that_misses_the_band_edges_eV": 4.78}}, {"height_ang": -1.38, "segregation_energy_eV": {"r2SCAN": -0.312}, "r2SCAN": {"neighbours_ang": "1 N at 1.029, 1 Al at 2.003, 1 Al at 2.123, 1 Al at 2.149, 1 N at 2.244", "bader_charge_e": 0.24, "gap_on_a_mesh_that_misses_the_band_edges_eV": 4.46}}, {"height_ang": -1.49, "segregation_energy_eV": {"r2SCAN": 0.152}, "r2SCAN": {"neighbours_ang": "1 N at 1.048, 1 Al at 1.892, 1 Al at 2.030, 1 N at 2.049, 1 Al at 2.078", "bader_charge_e": 0.37, "gap_on_a_mesh_that_misses_the_band_edges_eV": 4.93}}, {"height_ang": -2.28, "segregation_energy_eV": {"r2SCAN": 0.186}, "r2SCAN": {"neighbours_ang": "1 N at 1.010, 1 Al at 1.950, 1 Al at 2.203", "bader_charge_e": 0.24, "gap_on_a_mesh_that_misses_the_band_edges_eV": 4.97}}, {"height_ang": -2.48, "segregation_energy_eV": {"r2SCAN": 0.17}, "r2SCAN": {"neighbours_ang": "1 N at 1.036, 1 Al at 1.948, 1 Al at 1.985, 1 Al at 2.062, 1 N at 2.198, 1 N at 2.273", "bader_charge_e": 0.36, "gap_on_a_mesh_that_misses_the_band_edges_eV": 4.96}}, {"height_ang": -2.59, "segregation_energy_eV": {"r2SCAN": 0.352}, "r2SCAN": {"neighbours_ang": "1 N at 1.027, 1 Al at 1.914, 1 Al at 1.953, 1 Al at 2.080, 1 Al at 2.101, 1 N at 2.167, 1 N at 2.256", "bader_charge_e": 0.33, "gap_on_a_mesh_that_misses_the_band_edges_eV": 5.0}}, {"height_ang": -3.0, "segregation_energy_eV": {"r2SCAN": 0.08}, "r2SCAN": {"neighbours_ang": "1 N at 1.035, 1 Al at 1.940, 1 Al at 1.993, 1 Al at 2.083, 1 N at 2.165, 1 N at 2.256", "bader_charge_e": 0.36, "gap_on_a_mesh_that_misses_the_band_edges_eV": 5.02}}, {"height_ang": -3.37, "segregation_energy_eV": {"r2SCAN": 0.257}, "r2SCAN": {"neighbours_ang": "1 N at 1.034, 1 Al at 1.955, 1 Al at 1.994, 1 Al at 2.041, 1 N at 2.219, 1 N at 2.243", "bader_charge_e": 0.37, "gap_on_a_mesh_that_misses_the_band_edges_eV": 4.92}}, {"height_ang": -3.78, "segregation_energy_eV": {"r2SCAN": 0.242}, "r2SCAN": {"neighbours_ang": "1 N at 1.025, 1 Al at 1.891, 1 Al at 1.989, 1 Al at 2.114, 1 Al at 2.128, 1 N at 2.130, 1 N at 2.297", "bader_charge_e": 0.32, "gap_on_a_mesh_that_misses_the_band_edges_eV": 5.04}}, {"height_ang": -3.98, "segregation_energy_eV": {"r2SCAN": -0.018}, "r2SCAN": {"neighbours_ang": "1 N at 1.010, 1 Al at 1.980", "bader_charge_e": 0.24, "gap_on_a_mesh_that_misses_the_band_edges_eV": 5.02}}, {"height_ang": -3.98, "segregation_energy_eV": {"r2SCAN": 0.114}, "r2SCAN": {"neighbours_ang": "1 N at 1.033, 1 Al at 1.972, 1 Al at 1.979, 1 Al at 2.065, 1 N at 2.234, 1 N at 2.239", "bader_charge_e": 0.36, "gap_on_a_mesh_that_misses_the_band_edges_eV": 5.02}}, {"height_ang": -4.59, "segregation_energy_eV": {"r2SCAN": 0.127}, "r2SCAN": {"neighbours_ang": "1 N at 1.034, 1 Al at 1.969, 1 Al at 1.979, 1 Al at 2.062, 1 N at 2.222, 1 N at 2.232", "bader_charge_e": 0.36, "gap_on_a_mesh_that_misses_the_band_edges_eV": 5.07}}, {"height_ang": -4.94, "segregation_energy_eV": {"r2SCAN": 0.119}, "r2SCAN": {"neighbours_ang": "1 N at 1.035, 1 Al at 1.952, 1 Al at 1.984, 1 Al at 2.057, 1 N at 2.212, 1 N at 2.248", "bader_charge_e": 0.36, "gap_on_a_mesh_that_misses_the_band_edges_eV": 5.05}}, {"height_ang": -5.54, "segregation_energy_eV": {"r2SCAN": 0.133}, "r2SCAN": {"neighbours_ang": "1 N at 1.034, 1 Al at 1.969, 1 Al at 1.978, 1 Al at 2.060, 1 N at 2.231, 1 N at 2.245", "bader_charge_e": 0.36, "gap_on_a_mesh_that_misses_the_band_edges_eV": 5.08}}, {"height_ang": -9.24, "segregation_energy_eV": {"r2SCAN": 0.129}, "r2SCAN": {"neighbours_ang": "1 N at 1.034, 1 Al at 1.968, 1 Al at 1.973, 1 Al at 2.063, 2 N at 2.231", "bader_charge_e": 0.36, "gap_on_a_mesh_that_misses_the_band_edges_eV": 5.16}}, {"height_ang": -10.19, "segregation_energy_eV": {"r2SCAN": 0.133}, "r2SCAN": {"neighbours_ang": "1 N at 1.034, 2 Al at 1.972, 1 Al at 2.062, 2 N at 2.234", "bader_charge_e": 0.36, "gap_on_a_mesh_that_misses_the_band_edges_eV": 5.15}}, {"height_ang": -10.2, "role": "the reference", "stands_at_eV": 0.0, "r2SCAN": {"neighbours_ang": "1 N at 1.010, 1 Al at 1.977", "bader_charge_e": 0.24, "gap_on_a_mesh_that_misses_the_band_edges_eV": 5.12}}, {"height_ang": -11.14, "segregation_energy_eV": {"r2SCAN": 0.129}, "r2SCAN": {"neighbours_ang": "1 N at 1.034, 2 Al at 1.971, 1 Al at 2.062, 2 N at 2.231", "bader_charge_e": 0.36, "gap_on_a_mesh_that_misses_the_band_edges_eV": 5.16}}, {"height_ang": 11.75, "segregation_energy_eV": {"r2SCAN": 0.268}, "r2SCAN": {"neighbours_ang": "1 N at 1.024, 2 Al at 1.968, 1 Al at 2.049, 1 Al at 2.091, 2 N at 2.235", "bader_charge_e": 0.33, "gap_on_a_mesh_that_misses_the_band_edges_eV": 5.19}}], "clean_fault_r2SCAN": {"energy_mJ_per_m2": 1136, "expansion_along_the_normal_ang": 0.19, "volume_for_each_site_ang3": 10.49}, "perfect_crystal_r2SCAN": {"space_group": "P6_3mc (186)", "unstrained_cell_to_which_the_indices_refer": {"a_ang": 3.107, "b_ang": 3.107, "c_ang": 4.979, "alpha": 90.0, "beta": 90.0, "gamma": 120.0}, "bulk_modulus_at_fixed_shape_and_sites_GPa": 211, "unstrained_gap_eV": 4.91}, "structures_r2SCAN": {"about": "The atoms are those nearest the guest, in Å from it, with z along the fault's normal.", "cell_ang": [[9.958, 0.0, 0.0], [0.0, 10.763, 0.0], [-2.489, 0.0, 23.493]], "at_a_height_of_0.45_ang": ["H 0.000 0.000 0.000", "N -0.132 -0.978 0.300", "Al -0.869 -1.455 -1.410", "Al -0.847 -0.439 2.001", "Al 1.766 -1.372 0.429", "N -0.242 1.336 1.986", "Al -0.851 2.247 0.474", "N -0.239 2.114 -1.328", "Al 1.660 1.291 1.986", "N -0.243 -0.528 -2.883", "N 2.275 -1.342 -1.378", "N 2.263 -0.495 1.980", "Al 1.664 2.200 -1.357", "N 2.244 2.133 0.452", "Al -0.835 1.264 -2.871", "N -2.743 -1.359 -1.360", "Al 1.656 -0.481 -2.892", "N -2.722 -0.520 1.956"], "at_the_reference": ["H 0.000 0.000 0.000", "N -1.010 -0.006 0.003", "Al 1.977 -0.008 0.003", "Al -1.421 0.916 -1.602", "Al -1.420 0.917 1.608", "Al -1.419 -1.857 0.003", "N 1.799 0.904 -1.578", "N 1.799 0.904 1.585", "N 1.800 -1.835 0.003", "N -0.759 2.671 -1.552", "N -0.759 2.671 1.559", "N -0.757 0.000 -3.094", "N -0.757 0.001 3.100", "N -0.758 -2.694 -1.539", "N -0.758 -2.693 1.545", "Al 1.146 2.682 -1.553", "Al 1.146 2.682 1.559", "Al 1.147 -0.009 -3.109", "Al 1.146 -2.697 -1.553", "Al 1.147 -0.009 3.115", "Al 1.146 -2.697 1.559"]}, "run_times": ["r²SCAN relaxation of the perfect crystal, in the DFT code (4 atoms): 10 s on 8 vCPUs (AMD EPYC).", "a search of a boundary's structures on the learned potential PET-MAD (60 atoms): 63 s on 16 vCPUs (AMD EPYC).", "r²SCAN relaxation of a fault, with single points of it and of the perfect crystal, in the DFT code (60 atoms): 410 s on 16 vCPUs (AMD EPYC).", "a search of a guest's sites and forms on the learned potential PET-MAD (240 atoms): 423 s on 16 vCPUs (AMD EPYC).", "r²SCAN runs of the wide cell without a guest, in the DFT code, 2 runs (240 atoms): 12 to 88 s each on 16 vCPUs (AMD EPYC).", "r²SCAN relaxation and single point of a guest at one site, in the DFT code, 36 runs (241 atoms): 159 to 566 s each on 16 vCPUs (AMD EPYC, Intel Xeon).", "HSE06 single points on r²SCAN's structures, in the DFT code (241 atoms): 1,171 s on 32 vCPUs (Intel Xeon).", "PBEsol search for the perfect crystal's volume, in the DFT code (4 atoms): 4 s on 8 vCPUs (AMD EPYC).", "PBEsol single points on r²SCAN's structures, in the DFT code, 2 runs (241 atoms): 58 to 111 s each on 16 vCPUs (AMD EPYC, Intel Xeon)."]}